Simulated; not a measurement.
{"formula": "Mg2Rh4AlGe", "space_group": "P4/mmm", "property": "Bader charges", "method": {"name": "r²SCAN, with Bader's analysis of the density", "program": "our DFT code", "known_error": "In our tests on over 100 crystals, our DFT code's and VASP's mean charges of an element differed by 0.01 e in the median, and by about 0.3 e at most, in perchlorates, where our DFT code's match a calculation with all the electrons."}, "notes": ["A Bader charge is not an oxidation state: in a salt it's usually smaller, and in an alloy it also counts how the atoms share the space.", "Our own script averages the atoms' charges, and gives any maximum of the density on a bond between two like atoms of a non-metal or metalloid to those atoms.", "Electrons between the atoms, as in an electride, count as an atom's unless the density has a maximum there."], "structure": {"cell": {"a": 4.271, "c": 6.044}, "sites": [["Mg", "1a", 0, 0, 0], ["Mg", "1d", 0.5, 0.5, 0.5], ["Rh", "4i", 0, 0.5, 0.2478], ["Al", "1b", 0, 0, 0.5], ["Ge", "1c", 0.5, 0.5, 0]], "relaxed_in": "r²SCAN", "starting_structure": "a guess, made by putting other elements into another crystal's structure, and relaxing or resizing it with learned potentials"}, "values": {"mean_charges_e": {"Mg": 1.61, "Rh": -1.33, "Al": 1.89, "Ge": 0.22}, "mean_basin_volumes_Å3": {"Mg": 4.8, "Rh": 20.3, "Al": 6.1, "Ge": 13.6}}, "ground_state": {"method": "r²SCAN", "program": "our DFT code", "energy_above_hull_meV_per_atom": 0, "magnetic_order": "none"}, "run_times": {"this_property": ["Our DFT code, r²SCAN single point with Bader charges (8 atoms, 768 k-points): 23 s on 4 vCPUs (AMD EPYC)."]}}